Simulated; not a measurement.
{"formula": "CaPdPtGe2", "space_group": "P4/nmm", "property": "plasma frequency and Fermi velocity", "method": {"name": "r²SCAN", "program": "The DFT code and BoltzTraP2 26.3.1", "known_error": "In our tests on 28 metals, its plasma frequencies missed the measured ones by 13% in the median and were mostly too high, most of all in the magnets Fe and FeSn, at 1.7 and 2.6 times the measured."}, "notes": ["BoltzTraP2 interpolated the bands from 276 irreducible k-points. The sums over the Fermi surface are at 300 K, without spin–orbit coupling. The plasma frequency is Drude's, unscreened. All electrons are taken to have one mean free path λ, which isn't calculated. Correlations that make electrons heavier are left out."], "structure": {"origin_choice": 2, "cell": {"a": 4.323, "c": 10.055}, "sites": [["Ca", "2c", 0.25, 0.25, 0.2529], ["Pd", "2a", 0.75, 0.25, 0], ["Pt", "2c", 0.25, 0.25, 0.6267], ["Ge", "2b", 0.75, 0.25, 0.5], ["Ge", "2c", 0.25, 0.25, 0.8718]], "relaxed_in": "r²SCAN", "starting_structure": "a guess, made by putting other elements into another crystal's structure, and relaxing or resizing it with learned potentials"}, "values": {"plasma_frequency_eV": 4.94, "rms_fermi_velocity_1e5_m_per_s": 6.39, "resistivity_times_mean_free_path_1e-16_ohm_m2": 13.2, "lowest_plasma_frequency_eV": 3.04, "highest_plasma_frequency_eV": 5.66, "resistivity_times_mean_free_path_along_best_axis_1e-16_ohm_m2": 9.93, "resistivity_times_mean_free_path_along_worst_axis_1e-16_ohm_m2": 38.6}, "ground_state": {"method": "r²SCAN", "program": "dft", "energy_above_hull_meV_per_atom": 0, "magnetic_order": "none"}, "notes_on_the_results": {"notes": ["The plasma frequency is 5.66 eV in the ab plane and 3.04 along c, with a root mean square of 4.94. On their own k-mesh, these sums have 0.43 states per eV and atom at the Fermi level.", "The resistivity times λ is 9.93 × 10⁻¹⁶ Ω m² in the ab plane and 38.6 along c, with a harmonic mean of 13.2."]}, "run_times": {"this_property": ["r²SCAN single point with band energies (10 atoms, 256 k-points, bands at 50 k-points): 19 s on 4 vCPUs (AMD EPYC).", "r²SCAN single point with band energies, 4 runs (10 atoms, 256 k-points): from 8 s (bands at 126 k-points) to 21 s (bands at 320 k-points) on 16 vCPUs (AMD EPYC), summing to 60 s.", "BoltzTraP2, band interpolation and Boltzmann transport, 3 runs (10 atoms, 7 bands): from 4 s (50 irreducible k-points) to 5 s (276 irreducible k-points) on 4 vCPUs (AMD EPYC), summing to 14 s.", "Together these used 18 vCPU-minutes."]}}